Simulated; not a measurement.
{"series": "Thermal ALD on C54-TiSi₂(131) with SiH3N(CH3)2", "what_changes": "the metal's precursor", "about": "These values are gathered from the members' own records, and the series may have further members that aren't given here. A pair of members is compared in the methods that have both. The methods disagree on it if two put it in opposite orders, each by more than any stated margin, and it's otherwise too close to tell if one is within that margin. Signs are counted likewise. A percentage is null where the mean size is within the margin. Agreement between methods doesn't show that they're right.", "quantities": [{"quantity": "the lowest temperature at which the film grows, limited or not, in K", "methods_and_checks": ["Our own mean-field simulations of thermal ALD on one face of the film, every 25 °C from 50 to 650 °C, with rate constants from plane-wave DFT: rev-vdW-DF2's structures and vibrations, and each functional's single points. The model has only the film's own surface and buries free carbon only where a quantity says so, so it can miss the decomposition that ends a real window. It assumes that by-products never return, so that an uphill cycle can run, that a dose of Si or B limits itself, and that just one layer of a compound film can react in a cycle, and mixes freely. It also assumes that H and a co-reactant's own species don't crowd the precursor's, though in DFT's layers they do. Many windows rest on that, so a note gives rev-vdW-DF2's value with shared crowding where it differs. Each cycle has its own list of steps, whose choice can change a carbon-bearing precursor's growth hundreds of times, and decide whether there is any. A full layer can jam, since a step's products need their whole size in it, which can give a false lack of growth. Growth can be very sensitive to those sizes: making one residue 7% smaller cut one cycle's a hundredfold, and giving fragments that differ only in H their own sizes, in place of one, moved some onsets by over 200 K, in several functionals alike. Growth counts as the film's where it's near its composition, the precursor doesn't go on depositing with its residues, and no one foreign solid stays favoured, with over one atom a nm² of its foreign elements on the face, through all the doses (in unlimited growth, the precursor's) of the last cycle, or of most of the last ones where they swing. One usually is after some dose, so a real film may be impure. Growth doesn't count as self-limited where a longer dose of the precursor, or of a co-reactant with Al or Zn, was found to raise the deposit steeply, to several layers. All four functionals put every checked deposition from a halide, a carbonyl or RuO4 too far uphill, by about half of its enthalpy's mean size, so a lack of growth, or etching, may be false even where they agree. This model missed our pass mark against published processes (70% of each outcome right, and temperatures within 50 K, better than guessing their median and 75% in order). So did an earlier version, whose cases guided its changes. It ran at its own doses, on flat faces, and is fitted to no case, but wasn't built blind to any. Growth counted, self-limited or not, at any temperature that the paper tried, unless one foreign solid stayed favoured. The figures are rev-vdW-DF2's. Its new cases are too few for a pass. Of 6 processes that grew the metal, it grew it in 3, but all of those are just old cases with one more dose. In 6 that grew an oxide or a nitride, it grew no metal, but nothing else either. For 7 precursors, its temperatures of decomposition were a mean 219 K from the published ones (42% of the absolute temperature; +162 K with its sign), or 120 K (23%; +40 K) if their carbon can become graphite, against 85 K for guessing their median. Many of the published ones are only upper bounds, and one is disputed. On the old cases, which are no test of the changes, it grew the metal in 19 of the 24 that did (RPBE in 4, and rev-vdW-DF2 in 2 if every adsorbate crowds every other), and wrongly in 3 of the 11 that didn't. It was off by 78 K (16%; +58 K) in 18 lowest reported temperatures of growth, against 47 K for guessing, and by 267 K (50%; +255 K) in 8 of decomposition, or 126 K (24%; +37 K) with graphite, against 86 K. Temperatures outside 50 to 650 °C count as those ends, and without graphite 9 of the 15 precursors didn't decompose below 650 °C. Most of the processes that grew the metal burn the ligands of Ru, Rh or Ir, and none confirms the model's growth from a chloride, or of a silicide or an aluminide. The model also missed our pass mark on published processes for Co, Cu, Ni, Pt, W and four nitrides, with no silicide or aluminide among them. They were listed beforehand, but the model was then changed after runs on closely related cycles, and a few weren't calculated. In rev-vdW-DF2 it grew the metal in 13 of 15 that did (7 if every adsorbate crowds every other, and 4 in RPBE), though two of those were only a Cu precursor's own decomposition. The count stayed at 13 until more of nitrogen's steps were added, which made it 14, but that came after these results had been seen, so the gain is no test. It grew the metal in just 2 of 12 more that had been set aside as poorer tests. It grew a conducting nitride in 2 of 10 that did, and only from 450 °C. Of 28 that gave an oxide, another nitride or nothing, it wrongly grew the conductor in 11 (4 with that crowding), and nothing in 14. With O₂ or O₃ as the only co-reactant, all 12 processes of Co, Cu, Ni and W really gave oxides, but it gave the metal in 7. It was off by a mean 122 K (23% of the absolute temperature; +89 K with its sign) in 11 lowest reported temperatures of growth, most of all on the nitrides, against 79 K for guessing their median. In 11 temperatures of decomposition, many only bounds and none on Cu or Ni, it was off by 264 K (51%; +264 K), or 135 K (26%; +84 K) with graphite, against 66 K. Those figures count as 650 °C the 2 that didn't grow below that, and the 7 that didn't decompose (1 with graphite)."], "members": [{"member": "Ti(C6H6)2", "note": "None up to 923 K in rev-vdW-DF2, r²SCAN+rVV10, optB88-vdW and RPBE. The precursor's carbon has no sink in the model's main runs, so any that stays shuts the face, and limits the growth by assumption. A lack of deposition by the precursor alone, or a window's upper end, is therefore no sign that it's stable. In the other limit, if its carbon can also become graphite with no barrier, which may be too easy, the precursor alone first goes on depositing at 325 °C in rev-vdW-DF2. Near or below the simulated amounts of Si*, DFT's layers rebuild the face or react, so their saturation is unsure, and a real face may go on reacting."}, {"member": "Ti(CH3)2Cp2", "note": "None up to 923 K in rev-vdW-DF2, r²SCAN+rVV10, optB88-vdW and RPBE. The precursor's carbon has no sink in the model's main runs, so any that stays shuts the face, and limits the growth by assumption. A lack of deposition by the precursor alone, or a window's upper end, is therefore no sign that it's stable. In the other limit, if its carbon can also become graphite with no barrier, which may be too easy, the precursor alone first goes on depositing at 375 °C in rev-vdW-DF2. Near or below the simulated amounts of Si*, DFT's layers rebuild the face or react, so their saturation is unsure, and a real face may go on reacting."}, {"member": "Ti(CH3)Cl3", "note": "None up to 923 K in rev-vdW-DF2, r²SCAN+rVV10, optB88-vdW and RPBE. With shared crowding, 823 K. The cycles already deposit from 573 K in RPBE (solid C), and only the favouring of that solid keeps this from counting. How much of it would form wasn't calculated. Any metal from the precursor by itself grows at this compound face's rates, though it would soon cover the face, so such growth may be false. The precursor's carbon has no sink in the model's main runs, so any that stays shuts the face, and limits the growth by assumption. A lack of deposition by the precursor alone, or a window's upper end, is therefore no sign that it's stable. In the other limit, if its carbon can also become graphite with no barrier, which may be too easy, the precursor alone first goes on depositing at 275 °C in rev-vdW-DF2. TiCl3 leaves as fast as its vapour pressure in the model allows at 175 °C in rev-vdW-DF2; 200 to 225 °C in r²SCAN+rVV10; 225 to 250 °C in optB88-vdW. That rate is an upper bound, and the pressure can be several powers of ten off, so any etching, onset or end of growth there is unsure. Near or below the simulated amounts of Si*, DFT's layers rebuild the face or react, so their saturation is unsure, and a real face may go on reacting."}, {"member": "Ti(CH3CH(CH3)O)4", "note": "None up to 923 K in rev-vdW-DF2, r²SCAN+rVV10, optB88-vdW and RPBE. The cycles already deposit from 498 K in RPBE (solid SiC), and only the favouring of that solid keeps this from counting. How much of it would form wasn't calculated. Any metal from the precursor by itself grows at this compound face's rates, though it would soon cover the face, so such growth may be false. The precursor's carbon has no sink in the model's main runs, so any that stays shuts the face, and limits the growth by assumption. A lack of deposition by the precursor alone, or a window's upper end, is therefore no sign that it's stable. In the other limit, if its carbon can also become graphite with no barrier, which may be too easy, the precursor alone first goes on depositing at 300 °C in rev-vdW-DF2. Near or below the simulated amounts of Si*, DFT's layers rebuild the face or react, so their saturation is unsure, and a real face may go on reacting."}, {"member": "Ti(N(CH3)2)2Cl2", "note": "None up to 923 K in rev-vdW-DF2, r²SCAN+rVV10, optB88-vdW and RPBE. The cycles already deposit from 798 K in optB88-vdW (solid C), and only the favouring of that solid keeps this from counting. How much of it would form wasn't calculated. Any metal from the precursor by itself grows at this compound face's rates, though it would soon cover the face, so such growth may be false. The precursor's carbon has no sink in the model's main runs, so any that stays shuts the face, and limits the growth by assumption. A lack of deposition by the precursor alone, or a window's upper end, is therefore no sign that it's stable. In the other limit, if its carbon can also become graphite with no barrier, which may be too easy, the precursor alone first goes on depositing at 500 °C in rev-vdW-DF2. Near or below the simulated amounts of Si*, DFT's layers rebuild the face or react, so their saturation is unsure, and a real face may go on reacting."}, {"member": "Ti(N(CH3)2)3Cp", "note": "None up to 923 K in rev-vdW-DF2, r²SCAN+rVV10, optB88-vdW and RPBE. As the precursor lands, a ligand already lets go of much of its hold on the metal, so its binding includes that, and its first barriers aren't those of the whole molecule. Whether a search finds such a form is partly chance, and can make similar precursors' binding differ by over 2 eV. The precursor's carbon has no sink in the model's main runs, so any that stays shuts the face, and limits the growth by assumption. A lack of deposition by the precursor alone, or a window's upper end, is therefore no sign that it's stable. In the other limit, if its carbon can also become graphite with no barrier, which may be too easy, the precursor alone first goes on depositing at 400 °C in rev-vdW-DF2. Near or below the simulated amounts of Si*, DFT's layers rebuild the face or react, so their saturation is unsure, and a real face may go on reacting."}, {"member": "Ti(N(CH3)2)4", "note": "None up to 923 K in rev-vdW-DF2, r²SCAN+rVV10, optB88-vdW and RPBE. The precursor's carbon has no sink in the model's main runs, so any that stays shuts the face, and limits the growth by assumption. A lack of deposition by the precursor alone, or a window's upper end, is therefore no sign that it's stable. In the other limit, if its carbon can also become graphite with no barrier, which may be too easy, the precursor alone first goes on depositing at 375 °C in rev-vdW-DF2. Near or below the simulated amounts of Si*, DFT's layers rebuild the face or react, so their saturation is unsure, and a real face may go on reacting."}, {"member": "TiBr4", "note": "None up to 923 K in rev-vdW-DF2, r²SCAN+rVV10 and optB88-vdW. With shared crowding, 698 K. Up to 400 °C the film is etched as TiBr3 in only some functionals (400 °C in RPBE), so that may be their error. Near or below the simulated amounts of Si*, DFT's layers rebuild the face or react, so their saturation is unsure, and a real face may go on reacting.", "RPBE": 573.0}, {"member": "TiCl4", "note": "None up to 923 K in rev-vdW-DF2, r²SCAN+rVV10 and optB88-vdW. With shared crowding, 673 K. Near or below the simulated amounts of Si*, DFT's layers rebuild the face or react, so their saturation is unsure, and a real face may go on reacting.", "RPBE": 623.0}, {"member": "TiCpCl3", "note": "None up to 923 K in rev-vdW-DF2, r²SCAN+rVV10, optB88-vdW and RPBE. The precursor's carbon has no sink in the model's main runs, so any that stays shuts the face, and limits the growth by assumption. A lack of deposition by the precursor alone, or a window's upper end, is therefore no sign that it's stable. In the other limit, if its carbon can also become graphite with no barrier, which may be too easy, the precursor alone first goes on depositing at 425 °C in rev-vdW-DF2. Near or below the simulated amounts of Si*, DFT's layers rebuild the face or react, so their saturation is unsure, and a real face may go on reacting."}, {"member": "TiF4", "note": "None up to 923 K in rev-vdW-DF2, r²SCAN+rVV10, optB88-vdW and RPBE. With shared crowding, 673 K. The cycles already deposit from 648 K in RPBE (solid SiC), and only the favouring of that solid keeps this from counting. How much of it would form wasn't calculated. TiF3 leaves as fast as its vapour pressure in the model allows at 275 to 300 °C in rev-vdW-DF2; 375 to 475 °C in r²SCAN+rVV10; 325 to 400 °C in optB88-vdW. That rate is an upper bound, and the pressure can be several powers of ten off, so any etching, onset or end of growth there is unsure. Near or below the simulated amounts of Si*, DFT's layers rebuild the face or react, so their saturation is unsure, and a real face may go on reacting."}, {"member": "TiI4", "note": "None up to 923 K in rev-vdW-DF2, r²SCAN+rVV10 and optB88-vdW. With shared crowding, 698 K. The cycles already deposit from 723 K in optB88-vdW (solid C), and only the favouring of that solid keeps this from counting. How much of it would form wasn't calculated. Up to 400 °C the film is etched as TiI3 (which is assumed to be as volatile as TiBr3) in only some functionals (375 to 400 °C in RPBE), so that may be their error. Near or below the simulated amounts of Si*, DFT's layers rebuild the face or react, so their saturation is unsure, and a real face may go on reacting.", "RPBE": 523.0}]}, {"quantity": "the lowest temperature at which the precursor by itself goes on depositing its metal, or a carbide, nitride, oxide or phosphide of it, in K", "methods_and_checks": ["Our own mean-field simulations of thermal ALD on one face of the film, every 25 °C from 50 to 650 °C, with rate constants from plane-wave DFT: rev-vdW-DF2's structures and vibrations, and each functional's single points. The model has only the film's own surface and buries free carbon only where a quantity says so, so it can miss the decomposition that ends a real window. It assumes that by-products never return, so that an uphill cycle can run, that a dose of Si or B limits itself, and that just one layer of a compound film can react in a cycle, and mixes freely. It also assumes that H and a co-reactant's own species don't crowd the precursor's, though in DFT's layers they do. Many windows rest on that, so a note gives rev-vdW-DF2's value with shared crowding where it differs. Each cycle has its own list of steps, whose choice can change a carbon-bearing precursor's growth hundreds of times, and decide whether there is any. A full layer can jam, since a step's products need their whole size in it, which can give a false lack of growth. Growth can be very sensitive to those sizes: making one residue 7% smaller cut one cycle's a hundredfold, and giving fragments that differ only in H their own sizes, in place of one, moved some onsets by over 200 K, in several functionals alike. Growth counts as the film's where it's near its composition, the precursor doesn't go on depositing with its residues, and no one foreign solid stays favoured, with over one atom a nm² of its foreign elements on the face, through all the doses (in unlimited growth, the precursor's) of the last cycle, or of most of the last ones where they swing. One usually is after some dose, so a real film may be impure. Growth doesn't count as self-limited where a longer dose of the precursor, or of a co-reactant with Al or Zn, was found to raise the deposit steeply, to several layers. All four functionals put every checked deposition from a halide, a carbonyl or RuO4 too far uphill, by about half of its enthalpy's mean size, so a lack of growth, or etching, may be false even where they agree. This model missed our pass mark against published processes (70% of each outcome right, and temperatures within 50 K, better than guessing their median and 75% in order). So did an earlier version, whose cases guided its changes. It ran at its own doses, on flat faces, and is fitted to no case, but wasn't built blind to any. Growth counted, self-limited or not, at any temperature that the paper tried, unless one foreign solid stayed favoured. The figures are rev-vdW-DF2's. Its new cases are too few for a pass. Of 6 processes that grew the metal, it grew it in 3, but all of those are just old cases with one more dose. In 6 that grew an oxide or a nitride, it grew no metal, but nothing else either. For 7 precursors, its temperatures of decomposition were a mean 219 K from the published ones (42% of the absolute temperature; +162 K with its sign), or 120 K (23%; +40 K) if their carbon can become graphite, against 85 K for guessing their median. Many of the published ones are only upper bounds, and one is disputed. On the old cases, which are no test of the changes, it grew the metal in 19 of the 24 that did (RPBE in 4, and rev-vdW-DF2 in 2 if every adsorbate crowds every other), and wrongly in 3 of the 11 that didn't. It was off by 78 K (16%; +58 K) in 18 lowest reported temperatures of growth, against 47 K for guessing, and by 267 K (50%; +255 K) in 8 of decomposition, or 126 K (24%; +37 K) with graphite, against 86 K. Temperatures outside 50 to 650 °C count as those ends, and without graphite 9 of the 15 precursors didn't decompose below 650 °C. Most of the processes that grew the metal burn the ligands of Ru, Rh or Ir, and none confirms the model's growth from a chloride, or of a silicide or an aluminide. The model also missed our pass mark on published processes for Co, Cu, Ni, Pt, W and four nitrides, with no silicide or aluminide among them. They were listed beforehand, but the model was then changed after runs on closely related cycles, and a few weren't calculated. In rev-vdW-DF2 it grew the metal in 13 of 15 that did (7 if every adsorbate crowds every other, and 4 in RPBE), though two of those were only a Cu precursor's own decomposition. The count stayed at 13 until more of nitrogen's steps were added, which made it 14, but that came after these results had been seen, so the gain is no test. It grew the metal in just 2 of 12 more that had been set aside as poorer tests. It grew a conducting nitride in 2 of 10 that did, and only from 450 °C. Of 28 that gave an oxide, another nitride or nothing, it wrongly grew the conductor in 11 (4 with that crowding), and nothing in 14. With O₂ or O₃ as the only co-reactant, all 12 processes of Co, Cu, Ni and W really gave oxides, but it gave the metal in 7. It was off by a mean 122 K (23% of the absolute temperature; +89 K with its sign) in 11 lowest reported temperatures of growth, most of all on the nitrides, against 79 K for guessing their median. In 11 temperatures of decomposition, many only bounds and none on Cu or Ni, it was off by 264 K (51%; +264 K), or 135 K (26%; +84 K) with graphite, against 66 K. Those figures count as 650 °C the 2 that didn't grow below that, and the 7 that didn't decompose (1 with graphite)."], "members": [{"member": "Ti(C6H6)2", "note": "No temperature can be given in rev-vdW-DF2, r²SCAN+rVV10, optB88-vdW and RPBE. The precursor's carbon has no sink in the model's main runs, so any that stays shuts the face, and limits the growth by assumption. A lack of deposition by the precursor alone, or a window's upper end, is therefore no sign that it's stable. In the other limit, if its carbon can also become graphite with no barrier, which may be too easy, the precursor alone first goes on depositing at 325 °C in rev-vdW-DF2."}, {"member": "Ti(CH3)2Cp2", "note": "No temperature can be given in rev-vdW-DF2, r²SCAN+rVV10, optB88-vdW and RPBE. The precursor's carbon has no sink in the model's main runs, so any that stays shuts the face, and limits the growth by assumption. A lack of deposition by the precursor alone, or a window's upper end, is therefore no sign that it's stable. In the other limit, if its carbon can also become graphite with no barrier, which may be too easy, the precursor alone first goes on depositing at 375 °C in rev-vdW-DF2."}, {"member": "Ti(CH3)Cl3", "note": "No temperature can be given in rev-vdW-DF2 and r²SCAN+rVV10. With shared crowding, 523 K. Any metal from the precursor by itself grows at this compound face's rates, though it would soon cover the face, so such growth may be false. The precursor's carbon has no sink in the model's main runs, so any that stays shuts the face, and limits the growth by assumption. A lack of deposition by the precursor alone, or a window's upper end, is therefore no sign that it's stable. In the other limit, if its carbon can also become graphite with no barrier, which may be too easy, the precursor alone first goes on depositing at 275 °C in rev-vdW-DF2. TiCl3 leaves as fast as its vapour pressure in the model allows at 200 to 225 °C in r²SCAN+rVV10; 225 to 250 °C in optB88-vdW. That rate is an upper bound, and the pressure can be several powers of ten off, so any etching, onset or end of growth there is unsure.", "optB88-vdW": 573.0, "RPBE": 598.0}, {"member": "Ti(CH3CH(CH3)O)4", "note": "No temperature can be given in rev-vdW-DF2 and r²SCAN+rVV10. With shared crowding, 823 K. Any metal from the precursor by itself grows at this compound face's rates, though it would soon cover the face, so such growth may be false. The precursor's carbon has no sink in the model's main runs, so any that stays shuts the face, and limits the growth by assumption. A lack of deposition by the precursor alone, or a window's upper end, is therefore no sign that it's stable. In the other limit, if its carbon can also become graphite with no barrier, which may be too easy, the precursor alone first goes on depositing at 300 °C in rev-vdW-DF2.", "optB88-vdW": 898.0, "RPBE": 573.0}, {"member": "Ti(N(CH3)2)2Cl2", "note": "No temperature can be given in RPBE. With shared crowding, 823 K. Any metal from the precursor by itself grows at this compound face's rates, though it would soon cover the face, so such growth may be false. The precursor's carbon has no sink in the model's main runs, so any that stays shuts the face, and limits the growth by assumption. A lack of deposition by the precursor alone, or a window's upper end, is therefore no sign that it's stable. In the other limit, if its carbon can also become graphite with no barrier, which may be too easy, the precursor alone first goes on depositing at 500 °C in rev-vdW-DF2.", "rev-vdW-DF2": 773.0, "r²SCAN+rVV10": 848.0, "optB88-vdW": 823.0}, {"member": "Ti(N(CH3)2)3Cp", "note": "No temperature can be given in rev-vdW-DF2, r²SCAN+rVV10, optB88-vdW and RPBE. As the precursor lands, a ligand already lets go of much of its hold on the metal, so its binding includes that, and its first barriers aren't those of the whole molecule. Whether a search finds such a form is partly chance, and can make similar precursors' binding differ by over 2 eV. The precursor's carbon has no sink in the model's main runs, so any that stays shuts the face, and limits the growth by assumption. A lack of deposition by the precursor alone, or a window's upper end, is therefore no sign that it's stable. In the other limit, if its carbon can also become graphite with no barrier, which may be too easy, the precursor alone first goes on depositing at 400 °C in rev-vdW-DF2."}, {"member": "Ti(N(CH3)2)4", "note": "No temperature can be given in rev-vdW-DF2, r²SCAN+rVV10, optB88-vdW and RPBE. The precursor's carbon has no sink in the model's main runs, so any that stays shuts the face, and limits the growth by assumption. A lack of deposition by the precursor alone, or a window's upper end, is therefore no sign that it's stable. In the other limit, if its carbon can also become graphite with no barrier, which may be too easy, the precursor alone first goes on depositing at 375 °C in rev-vdW-DF2."}, {"member": "TiBr4", "note": "None up to 923 K in rev-vdW-DF2, r²SCAN+rVV10, optB88-vdW and RPBE."}, {"member": "TiCl4", "note": "None up to 923 K in rev-vdW-DF2, r²SCAN+rVV10, optB88-vdW and RPBE. "}, {"member": "TiCpCl3", "note": "No temperature can be given in rev-vdW-DF2, r²SCAN+rVV10, optB88-vdW and RPBE. The precursor's carbon has no sink in the model's main runs, so any that stays shuts the face, and limits the growth by assumption. A lack of deposition by the precursor alone, or a window's upper end, is therefore no sign that it's stable. In the other limit, if its carbon can also become graphite with no barrier, which may be too easy, the precursor alone first goes on depositing at 425 °C in rev-vdW-DF2."}, {"member": "TiF4", "note": "None up to 923 K in rev-vdW-DF2, r²SCAN+rVV10, optB88-vdW and RPBE. TiF3 leaves as fast as its vapour pressure in the model allows at 375 to 400 °C in r²SCAN+rVV10; 325 °C in optB88-vdW. That rate is an upper bound, and the pressure can be several powers of ten off, so any etching, onset or end of growth there is unsure."}, {"member": "TiI4", "note": "None up to 923 K in rev-vdW-DF2, r²SCAN+rVV10, optB88-vdW and RPBE."}], "agreement": {"margin": 25.0, "all methods but RPBE": {"on_each_member's_sign": {"agree": 1, "disagree": 0}, "on_each_pair's_order": {"agree": 0, "disagree": 0}}, "all methods": {"on_each_member's_sign": {"agree": 3, "disagree": 0}, "on_each_pair's_order": {"agree": 0, "disagree": 0, "too_close_to_tell": 1}}, "RPBE against optB88-vdW": {"on_each_member's_sign": {"agree": 2, "disagree": 0}, "on_each_pair's_order": {"agree": 0, "disagree": 0, "too_close_to_tell": 1}, "mean_difference": -150.0, "mean_absolute_difference_as_percent_of_the_mean_size": 23.8, "mean_absolute_difference_in_changes_between_members_as_percent_of_their_mean_size": 107.7}}}, {"quantity": "the lowest temperature at which one dose of the precursor by itself leaves a C atom a nm² in broken ligands, in K", "methods_and_checks": ["Our own mean-field simulations of thermal ALD on one face of the film, every 25 °C from 50 to 650 °C, with rate constants from plane-wave DFT: rev-vdW-DF2's structures and vibrations, and each functional's single points. The model has only the film's own surface and buries free carbon only where a quantity says so, so it can miss the decomposition that ends a real window. It assumes that by-products never return, so that an uphill cycle can run, that a dose of Si or B limits itself, and that just one layer of a compound film can react in a cycle, and mixes freely. It also assumes that H and a co-reactant's own species don't crowd the precursor's, though in DFT's layers they do. Many windows rest on that, so a note gives rev-vdW-DF2's value with shared crowding where it differs. Each cycle has its own list of steps, whose choice can change a carbon-bearing precursor's growth hundreds of times, and decide whether there is any. A full layer can jam, since a step's products need their whole size in it, which can give a false lack of growth. Growth can be very sensitive to those sizes: making one residue 7% smaller cut one cycle's a hundredfold, and giving fragments that differ only in H their own sizes, in place of one, moved some onsets by over 200 K, in several functionals alike. Growth counts as the film's where it's near its composition, the precursor doesn't go on depositing with its residues, and no one foreign solid stays favoured, with over one atom a nm² of its foreign elements on the face, through all the doses (in unlimited growth, the precursor's) of the last cycle, or of most of the last ones where they swing. One usually is after some dose, so a real film may be impure. Growth doesn't count as self-limited where a longer dose of the precursor, or of a co-reactant with Al or Zn, was found to raise the deposit steeply, to several layers. All four functionals put every checked deposition from a halide, a carbonyl or RuO4 too far uphill, by about half of its enthalpy's mean size, so a lack of growth, or etching, may be false even where they agree. This model missed our pass mark against published processes (70% of each outcome right, and temperatures within 50 K, better than guessing their median and 75% in order). So did an earlier version, whose cases guided its changes. It ran at its own doses, on flat faces, and is fitted to no case, but wasn't built blind to any. Growth counted, self-limited or not, at any temperature that the paper tried, unless one foreign solid stayed favoured. The figures are rev-vdW-DF2's. Its new cases are too few for a pass. Of 6 processes that grew the metal, it grew it in 3, but all of those are just old cases with one more dose. In 6 that grew an oxide or a nitride, it grew no metal, but nothing else either. For 7 precursors, its temperatures of decomposition were a mean 219 K from the published ones (42% of the absolute temperature; +162 K with its sign), or 120 K (23%; +40 K) if their carbon can become graphite, against 85 K for guessing their median. Many of the published ones are only upper bounds, and one is disputed. On the old cases, which are no test of the changes, it grew the metal in 19 of the 24 that did (RPBE in 4, and rev-vdW-DF2 in 2 if every adsorbate crowds every other), and wrongly in 3 of the 11 that didn't. It was off by 78 K (16%; +58 K) in 18 lowest reported temperatures of growth, against 47 K for guessing, and by 267 K (50%; +255 K) in 8 of decomposition, or 126 K (24%; +37 K) with graphite, against 86 K. Temperatures outside 50 to 650 °C count as those ends, and without graphite 9 of the 15 precursors didn't decompose below 650 °C. Most of the processes that grew the metal burn the ligands of Ru, Rh or Ir, and none confirms the model's growth from a chloride, or of a silicide or an aluminide. The model also missed our pass mark on published processes for Co, Cu, Ni, Pt, W and four nitrides, with no silicide or aluminide among them. They were listed beforehand, but the model was then changed after runs on closely related cycles, and a few weren't calculated. In rev-vdW-DF2 it grew the metal in 13 of 15 that did (7 if every adsorbate crowds every other, and 4 in RPBE), though two of those were only a Cu precursor's own decomposition. The count stayed at 13 until more of nitrogen's steps were added, which made it 14, but that came after these results had been seen, so the gain is no test. It grew the metal in just 2 of 12 more that had been set aside as poorer tests. It grew a conducting nitride in 2 of 10 that did, and only from 450 °C. Of 28 that gave an oxide, another nitride or nothing, it wrongly grew the conductor in 11 (4 with that crowding), and nothing in 14. With O₂ or O₃ as the only co-reactant, all 12 processes of Co, Cu, Ni and W really gave oxides, but it gave the metal in 7. It was off by a mean 122 K (23% of the absolute temperature; +89 K with its sign) in 11 lowest reported temperatures of growth, most of all on the nitrides, against 79 K for guessing their median. In 11 temperatures of decomposition, many only bounds and none on Cu or Ni, it was off by 264 K (51%; +264 K), or 135 K (26%; +84 K) with graphite, against 66 K. Those figures count as 650 °C the 2 that didn't grow below that, and the 7 that didn't decompose (1 with graphite)."], "members": [{"member": "Ti(C6H6)2", "note": "None up to 923 K in RPBE. Perhaps lower in rev-vdW-DF2, r²SCAN+rVV10 and optB88-vdW. The precursor's carbon has no sink in the model's main runs, so any that stays shuts the face, and limits the growth by assumption. A lack of deposition by the precursor alone, or a window's upper end, is therefore no sign that it's stable. In the other limit, if its carbon can also become graphite with no barrier, which may be too easy, the precursor alone first goes on depositing at 325 °C in rev-vdW-DF2.", "rev-vdW-DF2": 323.0, "r²SCAN+rVV10": 323.0, "optB88-vdW": 323.0}, {"member": "Ti(CH3)2Cp2", "note": "Perhaps lower in rev-vdW-DF2, r²SCAN+rVV10, optB88-vdW and RPBE. The precursor's carbon has no sink in the model's main runs, so any that stays shuts the face, and limits the growth by assumption. A lack of deposition by the precursor alone, or a window's upper end, is therefore no sign that it's stable. In the other limit, if its carbon can also become graphite with no barrier, which may be too easy, the precursor alone first goes on depositing at 375 °C in rev-vdW-DF2.", "rev-vdW-DF2": 323.0, "r²SCAN+rVV10": 323.0, "optB88-vdW": 323.0, "RPBE": 323.0}, {"member": "Ti(CH3)Cl3", "note": "Perhaps lower in rev-vdW-DF2, r²SCAN+rVV10, optB88-vdW and RPBE. Any metal from the precursor by itself grows at this compound face's rates, though it would soon cover the face, so such growth may be false. The precursor's carbon has no sink in the model's main runs, so any that stays shuts the face, and limits the growth by assumption. A lack of deposition by the precursor alone, or a window's upper end, is therefore no sign that it's stable. In the other limit, if its carbon can also become graphite with no barrier, which may be too easy, the precursor alone first goes on depositing at 275 °C in rev-vdW-DF2. TiCl3 leaves as fast as its vapour pressure in the model allows at 200 to 225 °C in r²SCAN+rVV10; 225 to 250 °C in optB88-vdW. That rate is an upper bound, and the pressure can be several powers of ten off, so any etching, onset or end of growth there is unsure.", "rev-vdW-DF2": 323.0, "r²SCAN+rVV10": 323.0, "optB88-vdW": 323.0, "RPBE": 323.0}, {"member": "Ti(CH3CH(CH3)O)4", "note": "Perhaps lower in rev-vdW-DF2, r²SCAN+rVV10 and optB88-vdW. With shared crowding, 498 K. Any metal from the precursor by itself grows at this compound face's rates, though it would soon cover the face, so such growth may be false. The precursor's carbon has no sink in the model's main runs, so any that stays shuts the face, and limits the growth by assumption. A lack of deposition by the precursor alone, or a window's upper end, is therefore no sign that it's stable. In the other limit, if its carbon can also become graphite with no barrier, which may be too easy, the precursor alone first goes on depositing at 300 °C in rev-vdW-DF2.", "rev-vdW-DF2": 323.0, "r²SCAN+rVV10": 323.0, "optB88-vdW": 323.0, "RPBE": 648.0}, {"member": "Ti(N(CH3)2)2Cl2", "note": "Perhaps lower in rev-vdW-DF2, r²SCAN+rVV10, optB88-vdW and RPBE. Any metal from the precursor by itself grows at this compound face's rates, though it would soon cover the face, so such growth may be false. The precursor's carbon has no sink in the model's main runs, so any that stays shuts the face, and limits the growth by assumption. A lack of deposition by the precursor alone, or a window's upper end, is therefore no sign that it's stable. In the other limit, if its carbon can also become graphite with no barrier, which may be too easy, the precursor alone first goes on depositing at 500 °C in rev-vdW-DF2.", "rev-vdW-DF2": 323.0, "r²SCAN+rVV10": 323.0, "optB88-vdW": 323.0, "RPBE": 323.0}, {"member": "Ti(N(CH3)2)3Cp", "note": "None up to 923 K in RPBE. Perhaps lower in rev-vdW-DF2, r²SCAN+rVV10 and optB88-vdW. As the precursor lands, a ligand already lets go of much of its hold on the metal, so its binding includes that, and its first barriers aren't those of the whole molecule. Whether a search finds such a form is partly chance, and can make similar precursors' binding differ by over 2 eV. The precursor's carbon has no sink in the model's main runs, so any that stays shuts the face, and limits the growth by assumption. A lack of deposition by the precursor alone, or a window's upper end, is therefore no sign that it's stable. In the other limit, if its carbon can also become graphite with no barrier, which may be too easy, the precursor alone first goes on depositing at 400 °C in rev-vdW-DF2.", "rev-vdW-DF2": 323.0, "r²SCAN+rVV10": 323.0, "optB88-vdW": 323.0}, {"member": "Ti(N(CH3)2)4", "note": "None up to 923 K in RPBE. Perhaps lower in rev-vdW-DF2, r²SCAN+rVV10 and optB88-vdW. The precursor's carbon has no sink in the model's main runs, so any that stays shuts the face, and limits the growth by assumption. A lack of deposition by the precursor alone, or a window's upper end, is therefore no sign that it's stable. In the other limit, if its carbon can also become graphite with no barrier, which may be too easy, the precursor alone first goes on depositing at 375 °C in rev-vdW-DF2.", "rev-vdW-DF2": 323.0, "r²SCAN+rVV10": 323.0, "optB88-vdW": 323.0}, {"member": "TiCpCl3", "note": "With shared crowding, 573 K. The precursor's carbon has no sink in the model's main runs, so any that stays shuts the face, and limits the growth by assumption. A lack of deposition by the precursor alone, or a window's upper end, is therefore no sign that it's stable. In the other limit, if its carbon can also become graphite with no barrier, which may be too easy, the precursor alone first goes on depositing at 425 °C in rev-vdW-DF2.", "rev-vdW-DF2": 423.0, "r²SCAN+rVV10": 473.0, "optB88-vdW": 423.0, "RPBE": 573.0}], "agreement": {"margin": 25.0, "all methods but RPBE": {"on_each_member's_sign": {"agree": 8, "disagree": 0}, "on_each_pair's_order": {"agree": 7, "disagree": 0, "too_close_to_tell": 21}}, "all methods": {"on_each_member's_sign": {"agree": 8, "disagree": 0}, "on_each_pair's_order": {"agree": 6, "disagree": 1, "too_close_to_tell": 21}}, "r²SCAN+rVV10 against rev-vdW-DF2": {"on_each_member's_sign": {"agree": 8, "disagree": 0}, "on_each_pair's_order": {"agree": 7, "disagree": 0, "too_close_to_tell": 21}, "mean_difference": 6.25, "mean_absolute_difference_as_percent_of_the_mean_size": 1.9, "mean_absolute_difference_in_changes_between_members_as_percent_of_their_mean_size": null}, "optB88-vdW against rev-vdW-DF2": {"on_each_member's_sign": {"agree": 8, "disagree": 0}, "on_each_pair's_order": {"agree": 7, "disagree": 0, "too_close_to_tell": 21}, "mean_difference": 0.0, "mean_absolute_difference_as_percent_of_the_mean_size": 0.0, "mean_absolute_difference_in_changes_between_members_as_percent_of_their_mean_size": null}, "RPBE against rev-vdW-DF2": {"on_each_member's_sign": {"agree": 5, "disagree": 0}, "on_each_pair's_order": {"agree": 3, "disagree": 1, "too_close_to_tell": 6}, "mean_difference": 95.0, "mean_absolute_difference_as_percent_of_the_mean_size": 27.7, "mean_absolute_difference_in_changes_between_members_as_percent_of_their_mean_size": 400.0}}}, {"quantity": "the lowest temperature at which the precursor by itself goes on depositing if its carbon can also become graphite with no barrier, in K", "methods_and_checks": ["Our own mean-field simulations of thermal ALD on one face of the film, every 25 °C from 50 to 650 °C, with rate constants from plane-wave DFT: rev-vdW-DF2's structures and vibrations, and each functional's single points. The model has only the film's own surface and buries free carbon only where a quantity says so, so it can miss the decomposition that ends a real window. It assumes that by-products never return, so that an uphill cycle can run, that a dose of Si or B limits itself, and that just one layer of a compound film can react in a cycle, and mixes freely. It also assumes that H and a co-reactant's own species don't crowd the precursor's, though in DFT's layers they do. Many windows rest on that, so a note gives rev-vdW-DF2's value with shared crowding where it differs. Each cycle has its own list of steps, whose choice can change a carbon-bearing precursor's growth hundreds of times, and decide whether there is any. A full layer can jam, since a step's products need their whole size in it, which can give a false lack of growth. Growth can be very sensitive to those sizes: making one residue 7% smaller cut one cycle's a hundredfold, and giving fragments that differ only in H their own sizes, in place of one, moved some onsets by over 200 K, in several functionals alike. Growth counts as the film's where it's near its composition, the precursor doesn't go on depositing with its residues, and no one foreign solid stays favoured, with over one atom a nm² of its foreign elements on the face, through all the doses (in unlimited growth, the precursor's) of the last cycle, or of most of the last ones where they swing. One usually is after some dose, so a real film may be impure. Growth doesn't count as self-limited where a longer dose of the precursor, or of a co-reactant with Al or Zn, was found to raise the deposit steeply, to several layers. All four functionals put every checked deposition from a halide, a carbonyl or RuO4 too far uphill, by about half of its enthalpy's mean size, so a lack of growth, or etching, may be false even where they agree. This model missed our pass mark against published processes (70% of each outcome right, and temperatures within 50 K, better than guessing their median and 75% in order). So did an earlier version, whose cases guided its changes. It ran at its own doses, on flat faces, and is fitted to no case, but wasn't built blind to any. Growth counted, self-limited or not, at any temperature that the paper tried, unless one foreign solid stayed favoured. The figures are rev-vdW-DF2's. Its new cases are too few for a pass. Of 6 processes that grew the metal, it grew it in 3, but all of those are just old cases with one more dose. In 6 that grew an oxide or a nitride, it grew no metal, but nothing else either. For 7 precursors, its temperatures of decomposition were a mean 219 K from the published ones (42% of the absolute temperature; +162 K with its sign), or 120 K (23%; +40 K) if their carbon can become graphite, against 85 K for guessing their median. Many of the published ones are only upper bounds, and one is disputed. On the old cases, which are no test of the changes, it grew the metal in 19 of the 24 that did (RPBE in 4, and rev-vdW-DF2 in 2 if every adsorbate crowds every other), and wrongly in 3 of the 11 that didn't. It was off by 78 K (16%; +58 K) in 18 lowest reported temperatures of growth, against 47 K for guessing, and by 267 K (50%; +255 K) in 8 of decomposition, or 126 K (24%; +37 K) with graphite, against 86 K. Temperatures outside 50 to 650 °C count as those ends, and without graphite 9 of the 15 precursors didn't decompose below 650 °C. Most of the processes that grew the metal burn the ligands of Ru, Rh or Ir, and none confirms the model's growth from a chloride, or of a silicide or an aluminide. The model also missed our pass mark on published processes for Co, Cu, Ni, Pt, W and four nitrides, with no silicide or aluminide among them. They were listed beforehand, but the model was then changed after runs on closely related cycles, and a few weren't calculated. In rev-vdW-DF2 it grew the metal in 13 of 15 that did (7 if every adsorbate crowds every other, and 4 in RPBE), though two of those were only a Cu precursor's own decomposition. The count stayed at 13 until more of nitrogen's steps were added, which made it 14, but that came after these results had been seen, so the gain is no test. It grew the metal in just 2 of 12 more that had been set aside as poorer tests. It grew a conducting nitride in 2 of 10 that did, and only from 450 °C. Of 28 that gave an oxide, another nitride or nothing, it wrongly grew the conductor in 11 (4 with that crowding), and nothing in 14. With O₂ or O₃ as the only co-reactant, all 12 processes of Co, Cu, Ni and W really gave oxides, but it gave the metal in 7. It was off by a mean 122 K (23% of the absolute temperature; +89 K with its sign) in 11 lowest reported temperatures of growth, most of all on the nitrides, against 79 K for guessing their median. In 11 temperatures of decomposition, many only bounds and none on Cu or Ni, it was off by 264 K (51%; +264 K), or 135 K (26%; +84 K) with graphite, against 66 K. Those figures count as 650 °C the 2 that didn't grow below that, and the 7 that didn't decompose (1 with graphite)."], "members": [{"member": "Ti(C6H6)2", "note": "No temperature can be given in RPBE. With shared crowding, 623 K. The precursor's carbon has no sink in the model's main runs, so any that stays shuts the face, and limits the growth by assumption. A lack of deposition by the precursor alone, or a window's upper end, is therefore no sign that it's stable. In the other limit, if its carbon can also become graphite with no barrier, which may be too easy, the precursor alone first goes on depositing at 325 °C in rev-vdW-DF2.", "rev-vdW-DF2": 598.0, "r²SCAN+rVV10": 623.0, "optB88-vdW": 598.0}, {"member": "Ti(CH3)2Cp2", "note": "The precursor's carbon has no sink in the model's main runs, so any that stays shuts the face, and limits the growth by assumption. A lack of deposition by the precursor alone, or a window's upper end, is therefore no sign that it's stable. In the other limit, if its carbon can also become graphite with no barrier, which may be too easy, the precursor alone first goes on depositing at 375 °C in rev-vdW-DF2.", "rev-vdW-DF2": 648.0, "r²SCAN+rVV10": 673.0, "optB88-vdW": 623.0, "RPBE": 773.0}, {"member": "Ti(CH3)Cl3", "note": "With shared crowding, 498 K. Any metal from the precursor by itself grows at this compound face's rates, though it would soon cover the face, so such growth may be false. The precursor's carbon has no sink in the model's main runs, so any that stays shuts the face, and limits the growth by assumption. A lack of deposition by the precursor alone, or a window's upper end, is therefore no sign that it's stable. In the other limit, if its carbon can also become graphite with no barrier, which may be too easy, the precursor alone first goes on depositing at 275 °C in rev-vdW-DF2. TiCl3 leaves as fast as its vapour pressure in the model allows at 200 to 225 °C in r²SCAN+rVV10; 225 to 250 °C in optB88-vdW. That rate is an upper bound, and the pressure can be several powers of ten off, so any etching, onset or end of growth there is unsure.", "rev-vdW-DF2": 548.0, "r²SCAN+rVV10": 548.0, "optB88-vdW": 548.0, "RPBE": 598.0}, {"member": "Ti(CH3CH(CH3)O)4", "note": "Any metal from the precursor by itself grows at this compound face's rates, though it would soon cover the face, so such growth may be false. The precursor's carbon has no sink in the model's main runs, so any that stays shuts the face, and limits the growth by assumption. A lack of deposition by the precursor alone, or a window's upper end, is therefore no sign that it's stable. In the other limit, if its carbon can also become graphite with no barrier, which may be too easy, the precursor alone first goes on depositing at 300 °C in rev-vdW-DF2.", "rev-vdW-DF2": 573.0, "r²SCAN+rVV10": 723.0, "optB88-vdW": 548.0, "RPBE": 523.0}, {"member": "Ti(N(CH3)2)2Cl2", "note": "No temperature can be given in RPBE. With shared crowding, 823 K. Any metal from the precursor by itself grows at this compound face's rates, though it would soon cover the face, so such growth may be false. The precursor's carbon has no sink in the model's main runs, so any that stays shuts the face, and limits the growth by assumption. A lack of deposition by the precursor alone, or a window's upper end, is therefore no sign that it's stable. In the other limit, if its carbon can also become graphite with no barrier, which may be too easy, the precursor alone first goes on depositing at 500 °C in rev-vdW-DF2.", "rev-vdW-DF2": 773.0, "r²SCAN+rVV10": 773.0, "optB88-vdW": 823.0}, {"member": "Ti(N(CH3)2)3Cp", "note": "No temperature can be given in RPBE. As the precursor lands, a ligand already lets go of much of its hold on the metal, so its binding includes that, and its first barriers aren't those of the whole molecule. Whether a search finds such a form is partly chance, and can make similar precursors' binding differ by over 2 eV. The precursor's carbon has no sink in the model's main runs, so any that stays shuts the face, and limits the growth by assumption. A lack of deposition by the precursor alone, or a window's upper end, is therefore no sign that it's stable. In the other limit, if its carbon can also become graphite with no barrier, which may be too easy, the precursor alone first goes on depositing at 400 °C in rev-vdW-DF2.", "rev-vdW-DF2": 673.0, "r²SCAN+rVV10": 898.0, "optB88-vdW": 648.0}, {"member": "Ti(N(CH3)2)4", "note": "No temperature can be given in RPBE. With shared crowding, 623 K. The precursor's carbon has no sink in the model's main runs, so any that stays shuts the face, and limits the growth by assumption. A lack of deposition by the precursor alone, or a window's upper end, is therefore no sign that it's stable. In the other limit, if its carbon can also become graphite with no barrier, which may be too easy, the precursor alone first goes on depositing at 375 °C in rev-vdW-DF2.", "rev-vdW-DF2": 648.0, "r²SCAN+rVV10": 923.0, "optB88-vdW": 673.0}, {"member": "TiCpCl3", "note": "The precursor's carbon has no sink in the model's main runs, so any that stays shuts the face, and limits the growth by assumption. A lack of deposition by the precursor alone, or a window's upper end, is therefore no sign that it's stable. In the other limit, if its carbon can also become graphite with no barrier, which may be too easy, the precursor alone first goes on depositing at 425 °C in rev-vdW-DF2.", "rev-vdW-DF2": 698.0, "r²SCAN+rVV10": 748.0, "optB88-vdW": 698.0, "RPBE": 748.0}], "agreement": {"margin": 25.0, "all methods but RPBE": {"on_each_member's_sign": {"agree": 8, "disagree": 0}, "on_each_pair's_order": {"agree": 15, "disagree": 6, "too_close_to_tell": 7}}, "all methods": {"on_each_member's_sign": {"agree": 8, "disagree": 0}, "on_each_pair's_order": {"agree": 14, "disagree": 7, "too_close_to_tell": 7}}, "r²SCAN+rVV10 against rev-vdW-DF2": {"on_each_member's_sign": {"agree": 8, "disagree": 0}, "on_each_pair's_order": {"agree": 16, "disagree": 4, "too_close_to_tell": 8}, "mean_difference": 93.8, "mean_absolute_difference_as_percent_of_the_mean_size": 14.5, "mean_absolute_difference_in_changes_between_members_as_percent_of_their_mean_size": 142.3}, "optB88-vdW against rev-vdW-DF2": {"on_each_member's_sign": {"agree": 8, "disagree": 0}, "on_each_pair's_order": {"agree": 20, "disagree": 0, "too_close_to_tell": 8}, "mean_difference": 0.0, "mean_absolute_difference_as_percent_of_the_mean_size": 2.9, "mean_absolute_difference_in_changes_between_members_as_percent_of_their_mean_size": 35.1}, "RPBE against rev-vdW-DF2": {"on_each_member's_sign": {"agree": 4, "disagree": 0}, "on_each_pair's_order": {"agree": 4, "disagree": 0, "too_close_to_tell": 2}, "mean_difference": 43.8, "mean_absolute_difference_as_percent_of_the_mean_size": 11.1}}}, {"quantity": "the width of the film's window of self-limited growth up to 400 °C, in K (25 for each temperature in it)", "methods_and_checks": ["Our own mean-field simulations of thermal ALD on one face of the film, every 25 °C from 50 to 650 °C, with rate constants from plane-wave DFT: rev-vdW-DF2's structures and vibrations, and each functional's single points. The model has only the film's own surface and buries free carbon only where a quantity says so, so it can miss the decomposition that ends a real window. It assumes that by-products never return, so that an uphill cycle can run, that a dose of Si or B limits itself, and that just one layer of a compound film can react in a cycle, and mixes freely. It also assumes that H and a co-reactant's own species don't crowd the precursor's, though in DFT's layers they do. Many windows rest on that, so a note gives rev-vdW-DF2's value with shared crowding where it differs. Each cycle has its own list of steps, whose choice can change a carbon-bearing precursor's growth hundreds of times, and decide whether there is any. A full layer can jam, since a step's products need their whole size in it, which can give a false lack of growth. Growth can be very sensitive to those sizes: making one residue 7% smaller cut one cycle's a hundredfold, and giving fragments that differ only in H their own sizes, in place of one, moved some onsets by over 200 K, in several functionals alike. Growth counts as the film's where it's near its composition, the precursor doesn't go on depositing with its residues, and no one foreign solid stays favoured, with over one atom a nm² of its foreign elements on the face, through all the doses (in unlimited growth, the precursor's) of the last cycle, or of most of the last ones where they swing. One usually is after some dose, so a real film may be impure. Growth doesn't count as self-limited where a longer dose of the precursor, or of a co-reactant with Al or Zn, was found to raise the deposit steeply, to several layers. All four functionals put every checked deposition from a halide, a carbonyl or RuO4 too far uphill, by about half of its enthalpy's mean size, so a lack of growth, or etching, may be false even where they agree. This model missed our pass mark against published processes (70% of each outcome right, and temperatures within 50 K, better than guessing their median and 75% in order). So did an earlier version, whose cases guided its changes. It ran at its own doses, on flat faces, and is fitted to no case, but wasn't built blind to any. Growth counted, self-limited or not, at any temperature that the paper tried, unless one foreign solid stayed favoured. The figures are rev-vdW-DF2's. Its new cases are too few for a pass. Of 6 processes that grew the metal, it grew it in 3, but all of those are just old cases with one more dose. In 6 that grew an oxide or a nitride, it grew no metal, but nothing else either. For 7 precursors, its temperatures of decomposition were a mean 219 K from the published ones (42% of the absolute temperature; +162 K with its sign), or 120 K (23%; +40 K) if their carbon can become graphite, against 85 K for guessing their median. Many of the published ones are only upper bounds, and one is disputed. On the old cases, which are no test of the changes, it grew the metal in 19 of the 24 that did (RPBE in 4, and rev-vdW-DF2 in 2 if every adsorbate crowds every other), and wrongly in 3 of the 11 that didn't. It was off by 78 K (16%; +58 K) in 18 lowest reported temperatures of growth, against 47 K for guessing, and by 267 K (50%; +255 K) in 8 of decomposition, or 126 K (24%; +37 K) with graphite, against 86 K. Temperatures outside 50 to 650 °C count as those ends, and without graphite 9 of the 15 precursors didn't decompose below 650 °C. Most of the processes that grew the metal burn the ligands of Ru, Rh or Ir, and none confirms the model's growth from a chloride, or of a silicide or an aluminide. The model also missed our pass mark on published processes for Co, Cu, Ni, Pt, W and four nitrides, with no silicide or aluminide among them. They were listed beforehand, but the model was then changed after runs on closely related cycles, and a few weren't calculated. In rev-vdW-DF2 it grew the metal in 13 of 15 that did (7 if every adsorbate crowds every other, and 4 in RPBE), though two of those were only a Cu precursor's own decomposition. The count stayed at 13 until more of nitrogen's steps were added, which made it 14, but that came after these results had been seen, so the gain is no test. It grew the metal in just 2 of 12 more that had been set aside as poorer tests. It grew a conducting nitride in 2 of 10 that did, and only from 450 °C. Of 28 that gave an oxide, another nitride or nothing, it wrongly grew the conductor in 11 (4 with that crowding), and nothing in 14. With O₂ or O₃ as the only co-reactant, all 12 processes of Co, Cu, Ni and W really gave oxides, but it gave the metal in 7. It was off by a mean 122 K (23% of the absolute temperature; +89 K with its sign) in 11 lowest reported temperatures of growth, most of all on the nitrides, against 79 K for guessing their median. In 11 temperatures of decomposition, many only bounds and none on Cu or Ni, it was off by 264 K (51%; +264 K), or 135 K (26%; +84 K) with graphite, against 66 K. Those figures count as 650 °C the 2 that didn't grow below that, and the 7 that didn't decompose (1 with graphite)."], "members": [{"member": "Ti(C6H6)2", "note": "The precursor's carbon has no sink in the model's main runs, so any that stays shuts the face, and limits the growth by assumption. A lack of deposition by the precursor alone, or a window's upper end, is therefore no sign that it's stable. In the other limit, if its carbon can also become graphite with no barrier, which may be too easy, the precursor alone first goes on depositing at 325 °C in rev-vdW-DF2. Near or below the simulated amounts of Si*, DFT's layers rebuild the face or react, so their saturation is unsure, and a real face may go on reacting.", "rev-vdW-DF2": 0.0, "r²SCAN+rVV10": 0.0, "optB88-vdW": 0.0, "RPBE": 0.0}, {"member": "Ti(CH3)2Cp2", "note": "The precursor's carbon has no sink in the model's main runs, so any that stays shuts the face, and limits the growth by assumption. A lack of deposition by the precursor alone, or a window's upper end, is therefore no sign that it's stable. In the other limit, if its carbon can also become graphite with no barrier, which may be too easy, the precursor alone first goes on depositing at 375 °C in rev-vdW-DF2. Near or below the simulated amounts of Si*, DFT's layers rebuild the face or react, so their saturation is unsure, and a real face may go on reacting.", "rev-vdW-DF2": 0.0, "r²SCAN+rVV10": 0.0, "optB88-vdW": 0.0, "RPBE": 0.0}, {"member": "Ti(CH3)Cl3", "note": "Any metal from the precursor by itself grows at this compound face's rates, though it would soon cover the face, so such growth may be false. The precursor's carbon has no sink in the model's main runs, so any that stays shuts the face, and limits the growth by assumption. A lack of deposition by the precursor alone, or a window's upper end, is therefore no sign that it's stable. In the other limit, if its carbon can also become graphite with no barrier, which may be too easy, the precursor alone first goes on depositing at 275 °C in rev-vdW-DF2. TiCl3 leaves as fast as its vapour pressure in the model allows at 175 °C in rev-vdW-DF2; 200 to 225 °C in r²SCAN+rVV10; 225 to 250 °C in optB88-vdW. That rate is an upper bound, and the pressure can be several powers of ten off, so any etching, onset or end of growth there is unsure. Near or below the simulated amounts of Si*, DFT's layers rebuild the face or react, so their saturation is unsure, and a real face may go on reacting.", "rev-vdW-DF2": 0.0, "r²SCAN+rVV10": 0.0, "optB88-vdW": 0.0, "RPBE": 0.0}, {"member": "Ti(CH3CH(CH3)O)4", "note": "Any metal from the precursor by itself grows at this compound face's rates, though it would soon cover the face, so such growth may be false. The precursor's carbon has no sink in the model's main runs, so any that stays shuts the face, and limits the growth by assumption. A lack of deposition by the precursor alone, or a window's upper end, is therefore no sign that it's stable. In the other limit, if its carbon can also become graphite with no barrier, which may be too easy, the precursor alone first goes on depositing at 300 °C in rev-vdW-DF2. Near or below the simulated amounts of Si*, DFT's layers rebuild the face or react, so their saturation is unsure, and a real face may go on reacting.", "rev-vdW-DF2": 0.0, "r²SCAN+rVV10": 0.0, "optB88-vdW": 0.0, "RPBE": 0.0}, {"member": "Ti(N(CH3)2)2Cl2", "note": "Any metal from the precursor by itself grows at this compound face's rates, though it would soon cover the face, so such growth may be false. The precursor's carbon has no sink in the model's main runs, so any that stays shuts the face, and limits the growth by assumption. A lack of deposition by the precursor alone, or a window's upper end, is therefore no sign that it's stable. In the other limit, if its carbon can also become graphite with no barrier, which may be too easy, the precursor alone first goes on depositing at 500 °C in rev-vdW-DF2. Near or below the simulated amounts of Si*, DFT's layers rebuild the face or react, so their saturation is unsure, and a real face may go on reacting.", "rev-vdW-DF2": 0.0, "r²SCAN+rVV10": 0.0, "optB88-vdW": 0.0, "RPBE": 0.0}, {"member": "Ti(N(CH3)2)3Cp", "note": "As the precursor lands, a ligand already lets go of much of its hold on the metal, so its binding includes that, and its first barriers aren't those of the whole molecule. Whether a search finds such a form is partly chance, and can make similar precursors' binding differ by over 2 eV. The precursor's carbon has no sink in the model's main runs, so any that stays shuts the face, and limits the growth by assumption. A lack of deposition by the precursor alone, or a window's upper end, is therefore no sign that it's stable. In the other limit, if its carbon can also become graphite with no barrier, which may be too easy, the precursor alone first goes on depositing at 400 °C in rev-vdW-DF2. Near or below the simulated amounts of Si*, DFT's layers rebuild the face or react, so their saturation is unsure, and a real face may go on reacting.", "rev-vdW-DF2": 0.0, "r²SCAN+rVV10": 0.0, "optB88-vdW": 0.0, "RPBE": 0.0}, {"member": "Ti(N(CH3)2)4", "note": "The precursor's carbon has no sink in the model's main runs, so any that stays shuts the face, and limits the growth by assumption. A lack of deposition by the precursor alone, or a window's upper end, is therefore no sign that it's stable. In the other limit, if its carbon can also become graphite with no barrier, which may be too easy, the precursor alone first goes on depositing at 375 °C in rev-vdW-DF2. Near or below the simulated amounts of Si*, DFT's layers rebuild the face or react, so their saturation is unsure, and a real face may go on reacting.", "rev-vdW-DF2": 0.0, "r²SCAN+rVV10": 0.0, "optB88-vdW": 0.0, "RPBE": 0.0}, {"member": "TiBr4", "note": "Up to 400 °C the film is etched as TiBr3 in only some functionals (400 °C in RPBE), so that may be their error. Near or below the simulated amounts of Si*, DFT's layers rebuild the face or react, so their saturation is unsure, and a real face may go on reacting.", "rev-vdW-DF2": 0.0, "r²SCAN+rVV10": 0.0, "optB88-vdW": 0.0}, {"member": "TiCl4", "note": "With shared crowding, 25 K. Near or below the simulated amounts of Si*, DFT's layers rebuild the face or react, so their saturation is unsure, and a real face may go on reacting.", "rev-vdW-DF2": 0.0, "r²SCAN+rVV10": 0.0, "optB88-vdW": 0.0}, {"member": "TiCpCl3", "note": "The precursor's carbon has no sink in the model's main runs, so any that stays shuts the face, and limits the growth by assumption. A lack of deposition by the precursor alone, or a window's upper end, is therefore no sign that it's stable. In the other limit, if its carbon can also become graphite with no barrier, which may be too easy, the precursor alone first goes on depositing at 425 °C in rev-vdW-DF2. Near or below the simulated amounts of Si*, DFT's layers rebuild the face or react, so their saturation is unsure, and a real face may go on reacting.", "rev-vdW-DF2": 0.0, "r²SCAN+rVV10": 0.0, "optB88-vdW": 0.0, "RPBE": 0.0}, {"member": "TiF4", "note": "With shared crowding, 25 K. TiF3 leaves as fast as its vapour pressure in the model allows at 275 to 300 °C in rev-vdW-DF2; 375 to 475 °C in r²SCAN+rVV10; 325 to 400 °C in optB88-vdW. That rate is an upper bound, and the pressure can be several powers of ten off, so any etching, onset or end of growth there is unsure. Near or below the simulated amounts of Si*, DFT's layers rebuild the face or react, so their saturation is unsure, and a real face may go on reacting.", "rev-vdW-DF2": 0.0, "r²SCAN+rVV10": 0.0, "optB88-vdW": 0.0, "RPBE": 0.0}, {"member": "TiI4", "note": "Up to 400 °C the film is etched as TiI3 (which is assumed to be as volatile as TiBr3) in only some functionals (375 to 400 °C in RPBE), so that may be their error. Near or below the simulated amounts of Si*, DFT's layers rebuild the face or react, so their saturation is unsure, and a real face may go on reacting.", "rev-vdW-DF2": 0.0, "r²SCAN+rVV10": 0.0, "optB88-vdW": 0.0}]}]}